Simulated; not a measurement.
{"formula": "Ag3SnAs7", "space_group": "P2_1/m", "property": "Bader charges", "method": {"name": "r²SCAN, with Bader's analysis of the density", "program": "our DFT code", "known_error": "In our tests on over 100 crystals, our DFT code's and VASP's mean charges of an element differed by 0.01 e in the median, and by about 0.3 e at most, in perchlorates, where our DFT code's match a calculation with all the electrons."}, "notes": ["Sites are numbered by element in the order of the structure's list, and are given only where an element's atoms differ by 0.05 e or more.", "A Bader charge is not an oxidation state: in a salt it's usually smaller, and in an alloy it also counts how the atoms share the space.", "Our own script averages the atoms' charges, and gives any maximum of the density on a bond between two like atoms of a non-metal or metalloid to those atoms.", "The values leave out spin–orbit coupling."], "caution": "The crystal's structure or ground state is in some doubt; see the notes after the results.", "structure": {"cell": {"a": 6.731, "b": 11.744, "c": 6.804, "beta": 107.21}, "sites": [["Ag", "2e", 0.0484, 0.25, 0.3018], ["Ag", "4f", 0.3121, 0.6202, 0.6968], ["Sn", "2e", 0.6925, 0.25, 0.9499], ["As", "2e", 0.2888, 0.25, 0.7031], ["As", "4f", 0.1766, 0.0738, 0.8308], ["As", "4f", 0.2011, 0.5951, 0.2969], ["As", "4f", 0.2844, 0.0949, 0.2033]], "relaxed_in": "r²SCAN", "starting_structure": "a guess, made by putting other elements into another crystal's structure, and relaxing or resizing it with learned potentials"}, "values": {"mean_charges_e": {"Ag": 0.08, "Sn": 0.67, "As": -0.13}, "charges_of_unlike_sites_e": {"As1": -0.2, "As2": -0.02, "As3": -0.21, "As4": -0.12}, "mean_basin_volumes_Å3": {"Ag": 21.6, "Sn": 22.6, "As": 24.2}}, "ground_state": {"method": "r²SCAN", "program": "our DFT code", "energy_above_hull_meV_per_atom": 0, "magnetic_order": "none"}, "notes_on_the_results": {"notes": ["The remaining notes are on the crystal's structure and ground state.", "In r²SCAN, a gap as narrow as this crystal's is often half the real one, or less."]}, "run_times": {"this_property": ["Our DFT code, r²SCAN single point with Bader charges (22 atoms, 90 k-points): 42 s on 16 vCPUs (Intel Xeon)."]}}